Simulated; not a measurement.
{"step": "CHOH* → CH* + OH*", "face": "Rh(211)", "method": "r²SCAN+rVV10 single points in two plane-wave PAW programs, our DFT code and VASP 6.6.1 (at 600 eV, mostly on its GW or hard potentials, with real-space projectors and from a rough start in RPBE), on a saddle and the minima on its two sides, as rev-vdW-DF2 made them from a learned potential's path. They share the slab of 72 atoms, the k-mesh and the smearing. Both values are without spin, so that they can be compared. rev-vdW-DF2 found no moment at the saddle, though r²SCAN may have a lower, magnetic state. The minima needn't be the lowest states of the reactants and products, and a star marks what is adsorbed. This tests the programs, and says nothing of the functional's own error.", "bonded": {"before": "C to 2 Rh", "top": "C to 2 Rh; O to 2 Rh", "after": "C to 3 Rh; O to 2 Rh"}, "top_above_the_minimum_before_it_eV": {"our DFT code": 0.272, "VASP": 0.27, "difference": "0.002 eV, 0.7% of their mean size"}, "top_above_the_minimum_after_it_eV": {"our DFT code": 1.668, "VASP": 1.667, "difference": "0.001 eV, 0.1% of their mean size"}, "run_times": ["r²SCAN+rVV10 single point on a slab in our DFT code, with a search for lower electronic states, 3 runs (76 atoms): 190 to 651 s each on 16 vCPUs (AMD EPYC, Intel Xeon)."]}